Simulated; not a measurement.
{"reaction": "Ni(tmeda)Cl2 + Zn(C2H5)2 → Ni(tmeda)(C2H5)Cl + Zn(C2H5)Cl", "what": "Exchange of ligands in the gas: Cl on Ni changes places with C2H5 on the Zn of Zn(C2H5)2.", "abbreviations": {"tmeda": "tetramethylethylenediamine, C6H16N2"}, "about": "One reaction of two uncharged molecules in the gas. The first is a precursor for atomic layer or chemical vapour deposition, a fragment of one or the product of its earlier exchanges, and the other a co-reactant, etchant, by-product or radical that it may meet. Such reactions run where doses overlap, and are only analogues of those on a surface. The reaction was listed by rule, so the same pair may react faster in another way, and its molecules may never have been made. Each is taken as a monomer, though some, such as BH3 and many of Al's, dimerise. Formulas show which atoms are joined, and no multiple bonds.", "method": {"program": "PySCF 2.15.1, in Gaussian basis sets with density fitting. Elements beyond Kr have scalar-relativistic core potentials, and lighter ones no relativity.", "search": "The learned potential OrbMol-v2 searched each molecule's shapes, conformers and spins. It sought the path from random guesses with the bonds half made, and by drawing the free molecules together, and followed each saddle down on both sides. Isomers of one complex are taken to interconvert freely.", "structures": "The lowest few forms of each molecule and the lowest path's saddles were relaxed in ωB97X-D3(BJ), in def2-TZVP with def2-SVP on C and H. So were that path's intermediates, and the reactants' complex and the deepest one where the potential binds them by over 34 kJ/mol, in one whole spin. That functional also gave the harmonic vibrations (by finite differences), the dipoles, the Mayer bond orders and the Hirshfeld charges, whose free atoms are spherical, spin-restricted Hartree–Fock ones. A structure that is marked as repeated is ωB97X-V's instead, as are its vibrations.", "energies": "Single points on those structures in def2-TZVPD, with no counterpoise correction. ωB97M-V is the main method, and each molecule has the spin that is lowest in it. Open shells are unrestricted, and so is a singlet saddle, pair's complex or molecule with a partly filled d shell, where ωB97X-D3(BJ) finds that lower. Those states were tested for stability only in that functional, from which the others start. The d⁰ molecules of Cr, Ru and Os were tested too, unless a doubt says otherwise, but are taken as open shells only where all four functionals prefer that by 8 kJ/mol or more, since exact exchange favours it. Other singlet molecules are restricted and untested. r²SCAN has no exact exchange, and usually puts barriers too low. Spin–orbit coupling is left out, but for the levels of free O, OH and halogen atoms, which are from separate first-order PBE0 runs in our DFT code.", "thermal_terms": "Ideal gases at 1 bar, of rigid rotors with unscaled harmonic vibrations, each in one conformer. The entropy of modes under about 100 cm⁻¹ is damped by Grimme's formula. All the methods share these terms."}, "known_errors": ["Against measurements on small molecules, ωB97M-V missed three of our five marks. Its reaction enthalpies are off by 7 kJ/mol on average (8%) in 27 cases with no transition metal, which passed, and by 20 (24%) in 14 with one, which missed. Its 16 rates of abstraction are off threefold on average, which passed. Its 12 other rates are off twentyfold, and their changes between like cases by 106%, which missed. The worst are its only two of transition metals: Ti(NMe2)4 with NH3 is ten million times too slow, for no known reason, and Fe(CO)4 with H2, which changes spin, 20,000 times too fast. Its 20 activation energies are off by 7 kJ/mol (42%), which missed. In that order CCSD(T), which lacks that Ti case, is off by 6%, 16%, elevenfold, eightfold and 21%. Four more cases have no calculated rate. Nearly all the rates are of silanes and germanes, and none is of Mo, W, Ru, Rh or Ir, nor of an exchange between centres, a silylation, an addition to an oxo or a transfer of O.", "In 47 random cases with a rate, most of them small, a separate search from other random starts gave one over ten times higher in 1 (2%), by 300,000 times, and over ten times lower in 2.", "DFT refines only the potential's lowest saddle for a stage, unless that fails. "], "molecules": {"Ni(tmeda)Cl2": {"spin": "triplet", "reacting_bonds": ["Ni–Cl 2.21 Å, order 0.83"], "charges_e": ["Ni +0.28"], "dipole_D": 8.09, "symmetry_number": 2}, "Zn(C2H5)2": {"spin": "singlet", "reacting_bonds": ["Zn–C 1.96 Å, order 0.97"], "charges_e": ["Zn +0.48"], "dipole_D": 0.13, "symmetry_number": 2}, "Ni(tmeda)(C2H5)Cl": {"spin": "triplet", "other_spins_over_it_kJ_mol": {"singlet": {"ωB97M-V": 5.0, "PW6B95-D3(BJ)": -2.2, "PBE0-D3(BJ)": 8.0, "r²SCAN-D4": -17.7}}, "reacting_bonds": ["Ni–C 1.99 Å, order 0.94"], "charges_e": ["Ni +0.24"], "dipole_D": 7.34, "symmetry_number": 1}, "Zn(C2H5)Cl": {"spin": "singlet", "reacting_bonds": ["Zn–Cl 2.11 Å, order 1.02"], "charges_e": ["Zn +0.50"], "dipole_D": 2.61, "symmetry_number": 1}}, "reaction_enthalpy_at_298_K_kJ_mol": {"ωB97M-V": 34.6, "PW6B95-D3(BJ)": 33.8, "PBE0-D3(BJ)": 34.4, "r²SCAN-D4": 31.3, "range": "3.3 kJ/mol, 10% of their mean size", "signs": "agree"}, "of_which_zero_point_kJ_mol": -1.4, "reaction_entropy_at_298_K_J_mol_K": -3.2, "ωB97M-V_reaction_free_energy_at_1_bar_kJ_mol": {"100 °C": 35.8, "200 °C": 36.0, "300 °C": 36.2, "400 °C": 36.4}, "paths": [{"whole_spin": "triplet", "tries": 280, "path": "The lowest found, which DFT didn't confirm whole, so it has no rate. A lower one may exist.", "stages": [{"repeated": "So it was repeated in ωB97X-V, which gave any structure and vibrations here.", "no_saddle_in_DFT": "The potential has one between the reactants' complex and the products' complex. DFT converged no saddle from it.", "electronic_energy_of_the_potentials_saddle_over_the_free_reactants_kJ_mol": {"ωB97M-V": -47.5, "PW6B95-D3(BJ)": -53.8, "PBE0-D3(BJ)": -39.2, "r²SCAN-D4": -48.2, "range": "14.6 kJ/mol, 31% of their mean size", "signs": "agree"}}], "lowest_complexes_found": [{"what": "the products' complex", "enthalpy_over_the_free_reactants_at_298_K_kJ_mol": {"ωB97M-V": -60.5, "PW6B95-D3(BJ)": -66.3, "PBE0-D3(BJ)": -52.4, "r²SCAN-D4": -65.9, "range": "13.9 kJ/mol, 23% of their mean size", "signs": "agree"}, "entropy_at_298_K_J_mol_K": -194.1, "parting": ["Ni–Cl 2.44 Å, order 0.37", "Zn–C 3.00 Å, order 0.05"], "forming": ["Ni–C 2.03 Å, order 0.83", "Zn–Cl 2.30 Å, order 0.61"], "other_bonds_between_the_two": ["Cl–Zn 2.31 Å, order 0.56"], "charge_on_the_first_reactants_atoms_e": 0.06, "spin_on_them": 1.79}]}], "doubts": ["Some of these results are doubtful; see the notes after them."], "notes_on_the_results": {"doubts": ["Ni(tmeda)(C2H5)Cl is lower as a singlet in PW6B95-D3(BJ) (2 kJ/mol) and r²SCAN-D4 (18 kJ/mol), but every method's values are for the triplet."]}, "run_times": ["search over shapes, conformers and spins, with the learned potential OrbMol-v2, 2 runs (27 to 33 atoms): 150 to 179 s each on 16 vCPUs (AMD EPYC).", "ωB97X-D3(BJ) relaxations and vibrations, and single points in four functionals, in PySCF, 2 runs (27 to 33 atoms): 5,583 to 7,493 s each on 16 vCPUs (AMD EPYC, Intel Xeon).", "search over shapes, conformers and spins, with the learned potential OrbMol-v2, 2 runs (9 to 15 atoms): 19 to 30 s each on 4 vCPUs (AMD EPYC).", "ωB97X-D3(BJ) relaxations and vibrations, and single points in four functionals, in PySCF (15 atoms): 303 s on 8 vCPUs (AMD EPYC).", "ωB97X-D3(BJ) relaxations and vibrations, and single points in four functionals, in PySCF (9 atoms): 205 s on 4 vCPUs (AMD EPYC).", "search for a reaction's path, with the learned potential OrbMol-v2, 2 runs (42 atoms): 2,163 to 4,111 s each on 16 vCPUs (AMD EPYC, Intel Xeon).", "ωB97X-D3(BJ) saddle search and vibrations, and single points in four functionals, in PySCF (42 atoms): 37,497 s on 32 vCPUs (AMD EPYC).", "a repeat in ωB97X-V in PySCF, with no result as it passed its time limit: 60,004 s on 32 vCPUs (Intel Xeon).", "ωB97X-V saddle search and vibrations, and single points in four functionals, in PySCF (42 atoms): 47,989 s on 60 vCPUs (Intel Xeon).", "ωB97X-D3(BJ) relaxation of a complex, its vibrations, and single points in four functionals, in PySCF, 2 runs (42 atoms): 20,522 to 21,984 s each on 32 vCPUs (AMD EPYC).", "ωB97X-V relaxation of a complex, its vibrations, and single points in four functionals, in PySCF (42 atoms): 30,337 s on 32 vCPUs (AMD EPYC)."]}